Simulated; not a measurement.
{"formula": "CmSiBO5", "space_group": "P3_1", "property": "Bader charges", "method": {"name": "r²SCAN, with Bader's analysis of the density", "program": "our DFT code", "known_error": "In our tests on over 100 crystals, our DFT code's and VASP's mean charges of an element differed by 0.01 e in the median, and by about 0.3 e at most, in perchlorates, where our DFT code's match a calculation with all the electrons."}, "notes": ["Sites are numbered by element in the order of the structure's list, and are given only where an element's atoms differ by 0.05 e or more.", "A Bader charge is not an oxidation state: in a salt it's usually smaller, and in an alloy it also counts how the atoms share the space.", "Our own script averages the atoms' charges, and gives any maximum of the density on a bond between two like atoms of a non-metal or metalloid to those atoms.", "The values leave out spin–orbit coupling.", "The remaining notes are on the crystal's structure and ground state.", "Nearly all the compounds of Cm from which the hull is built are copies of like elements' compounds, so a missing competing phase is likelier than usual.", "The gap in r²SCAN is typically 20 to 30% too narrow, by our tests.", "With spin–orbit coupling a gap in r²SCAN is usually too narrow, so it needn't be nearer the real one than the gap without.", "r²SCAN can choose the wrong magnetic order, or give one to a crystal that really has none."], "caution": "The crystal's structure or ground state is in some doubt; see the notes after the results.", "values": {"mean_charges_e": {"Cm": 2.26, "Si": 3.31, "B": 2.44, "O": -1.6}, "charges_of_unlike_sites_e": {"O1": -1.62, "O2": -1.63, "O3": -1.57, "O4": -1.63, "O5": -1.57}, "mean_basin_volumes_Å3": {"Cm": 16.7, "Si": 2.8, "B": 1.1, "O": 13.6}}, "structure": {"cell": {"a": 6.807, "c": 6.616}, "sites": [["Cm", "3a", 0.0012, 0.4172, 0], ["Si", "3a", 0.0011, 0.4195, 0.4972], ["B", "3a", 0.1163, 0.1002, 0.3617], ["O", "3a", 0.0682, 0.0128, 0.5648], ["O", "3a", 0.139, 0.3321, 0.3482], ["O", "3a", 0.1476, 0.605, 0.6655], ["O", "3a", 0.3523, 0.1573, 0.3062], ["O", "3a", 0.5227, 0.3877, 0.6667]], "relaxed_in": "r²SCAN", "starting_structure": "a guess, made by putting other elements into another crystal's structure, with its cell estimated from like compounds, by learned potentials and a fit to DFT's volumes"}, "ground_state": {"method": "r²SCAN", "program": "our DFT code", "energy_above_hull_meV_per_atom": 0, "magnetic_order": "ferrimagnetic", "kind_of_order_is_decided_in_this_method": false}, "notes_on_the_results": {"notes": ["The remaining notes are on the crystal's structure and ground state.", "The magnetic order is undecided, since the lowest states are too close to rank with confidence."]}, "run_times": {"this_property": ["Our DFT code, r²SCAN single point with Bader charges (24 atoms, 150 k-points, spin-polarised): 95 s on 16 vCPUs (Intel Xeon)."]}}